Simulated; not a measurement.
{"title": "Ordered monolayers of R–PO(OH)₂ (R = 1H,1H,2H,2H-perfluorodecyl) on bare rutile SnO₂(110)", "method": "Plane-wave PAW DFT in VASP 6.6.1, at 0 K with no vibrations. rev-vdW-DF2 relaxed the structures, and r²SCAN+rVV10, optB88-vdW and BEEF-vdW are single points on those. The three vdW-DFs use VASP's recommended PAW datasets at 500 eV, and r²SCAN+rVV10 harder ones at 600 eV. The single points have real-space projectors, a dipole correction and on a metal a finer mesh of k-points than the relaxations. Smearing is Gaussian, of 0.15 eV on a metal and otherwise 0.03, and energies are extrapolated to none. At each density, rigid molecules with extended chains were packed from random starts, the learned potential PET-MAD-S with D3 relaxed and varied the best of those, and DFT relaxed the lowest few. The free molecule is the lowest of up to four conformers, with its chain extended. A second search on the potential began from the lowest arrangements of the heads and their protons that it had found with ethyl tails.", "known_errors": "This kind of calculation missed our marks against measured monolayers, each of which was compared at its measured density, or else at the one with the lowest energy per molecule. For 33 layers the change of work function was off by 0.5 to 0.6 eV (69 to 87%, by the functional), mostly too negative, which is about as poor as guessing one value. Only 8 of those were measured from a clean face, and there rev-vdW-DF2 was off by 0.4 eV (56%). The tilts of 22 were off by 23° (109%), mostly too large. The thicknesses of 13 were off by 18%, and the densities of 18 by 19%, both mostly too small. The energies are unchecked. A second, harder search of 55 random layers found a packing over 0.1 eV lower for 3 of them, by up to 0.3 eV (16%). It moved their changes of work function, which depend strongly on the packing, by about 0.14 eV (12%) on average, and by up to 1.6 eV. Finer k-points moved 16 layers' energies by at most 0.02 eV (0.3% on average). The layer is a perfect crystal with at most three molecules in its cell, on a flat face. So small a cell can space the heads unevenly, which overstates a layer's crowding. A real layer has disordered chains, domains and pinholes, and may rebuild the face, as thiolates do on Cu, Ag and Au by binding adatoms. The search started from the stated form of the head, with acidic protons free to move, so another form may be lower. No barrier to forming the layer, or to its falling apart, was calculated. The energies leave out the entropy that a gas loses on binding, and any solvent, so they don't by themselves say which density forms. ", "face": {"name": "bare rutile SnO₂(110)", "made": "The slab was cut from the bulk crystal, with 4 trilayers, of which the lowest 2 are held. Its back is bare and relaxed. It keeps the lattice constants of r²SCAN+rVV10, and was relaxed again in each layer's own cell.", "caveat": "Binding on this face changes with the number of layers. On the bare slab, split water is bound about 0.1 eV (6%) more weakly than with five or six."}, "molecule": {"formula": "C₁₀H₆F₁₇O₃P", "smiles": "OP(=O)(O)CCC(F)(F)C(F)(F)C(F)(F)C(F)(F)C(F)(F)C(F)(F)C(F)(F)C(F)(F)F", "R": "1H,1H,2H,2H-perfluorodecyl"}, "equation": "R–PO(OH)₂ → RPO₃H* + H*", "notation": "* marks what is on the face, and a negative energy is downhill from the clean face and the gas. The H* is on one of the face's anions. A tilt is from the face's normal, and the thickness runs from the clean face's highest atom to each molecule's highest, both other than H, and is averaged over the cell's molecules. The change of work function is that of the vacuum level over the face, against that under the slab. It leaves out band bending.", "layers": [{"molecules_per_nm²": 3.11, "area_per_molecule_Å²": 32.2, "molecules_in_the_cell": 2, "k_points": "2×3", "energy_of_the_equation_per_molecule_eV": {"rev-vdW-DF2": -3.78, "r²SCAN+rVV10": -4.32, "optB88-vdW": -4.34, "BEEF-vdW": -3.43}, "energy_per_area_in_rev-vdW-DF2_eV_per_nm²": -11.8, "change_of_work_function_eV": {"rev-vdW-DF2": -0.17, "r²SCAN+rVV10": -0.2, "optB88-vdW": -0.17, "BEEF-vdW": -0.1}, "tilt_of_each_tail_degrees": [29, 35], "thickness_Å": 13.5, "gauche_bonds_within_the_cell's_tails": 1, "each_molecule's_bonds_to_the_face_Å": ["O–Sn 2.07", "O–Sn 2.09, O–Sn 2.14"], "packings_relaxed_with_the_potential": 479, "DFT's_other_packings_above_it_eV_per_molecule": [0.04, 0.2], "doubts": ["Some of these results are doubtful; see the notes after them."], "notes_on_the_results": {"doubts": ["A proton has passed between the cell's heads, which hold 0 and 2 acidic H, so the equation gives only their average form."]}}, {"molecules_per_nm²": 2.33, "area_per_molecule_Å²": 42.9, "molecules_in_the_cell": 1, "k_points": "3×3", "energy_of_the_equation_per_molecule_eV": {"rev-vdW-DF2": -4.36, "r²SCAN+rVV10": -5.05, "optB88-vdW": -4.94, "BEEF-vdW": -3.95}, "energy_per_area_in_rev-vdW-DF2_eV_per_nm²": -10.2, "change_of_work_function_eV": {"rev-vdW-DF2": 0.0, "r²SCAN+rVV10": -0.01, "optB88-vdW": 0.01, "BEEF-vdW": 0.09}, "tilt_of_each_tail_degrees": [56], "thickness_Å": 10.1, "gauche_bonds_within_the_cell's_tails": 0, "each_molecule's_bonds_to_the_face_Å": ["O–Sn 2.07, O–Sn 2.08"], "packings_relaxed_with_the_potential": 240, "DFT's_other_packings_above_it_eV_per_molecule": [0.03, 0.05], "notes_on_the_results": {"doubts": ["Protons moved as it relaxed. In each cell the molecules have given 2 to the face, where by the equation they give 1. The values are of the relaxed structure."]}}, {"molecules_per_nm²": 1.86, "area_per_molecule_Å²": 53.7, "molecules_in_the_cell": 2, "k_points": "1×2", "energy_of_the_equation_per_molecule_eV": {"rev-vdW-DF2": -4.4, "r²SCAN+rVV10": -5.12, "optB88-vdW": -4.91, "BEEF-vdW": -3.9}, "energy_per_area_in_rev-vdW-DF2_eV_per_nm²": -8.2, "change_of_work_function_eV": {"rev-vdW-DF2": -0.04, "r²SCAN+rVV10": -0.05, "optB88-vdW": -0.03, "BEEF-vdW": 0.04}, "tilt_of_each_tail_degrees": [54, 73], "thickness_Å": 9.2, "gauche_bonds_within_the_cell's_tails": 0, "each_molecule's_bonds_to_the_face_Å": ["O–Sn 2.07, O–Sn 2.08", "O–Sn 2.06, O–Sn 2.06"], "packings_relaxed_with_the_potential": 478, "DFT's_other_packings_above_it_eV_per_molecule": [0.01, 0.04], "notes_on_the_results": {"doubts": ["Protons moved as it relaxed. In each cell the molecules have given 4 to the face, where by the equation they give 2. The values are of the relaxed structure."]}}], "between_the_densities": {"molecules_per_nm²_with_the_lowest_energy_per_molecule": {"rev-vdW-DF2": 1.86, "r²SCAN+rVV10": 1.86, "optB88-vdW": 2.33, "BEEF-vdW": 2.33}, "one_density_is_within_0.05_eV_of_the_lowest_in_every_method": false, "energy_of_each_added_molecule_eV": {"from 1.86 to 2.33 per nm²": {"rev-vdW-DF2": -4.2, "r²SCAN+rVV10": -4.8, "optB88-vdW": -5.1, "BEEF-vdW": -4.2}, "from 2.33 to 3.11 per nm²": {"rev-vdW-DF2": -2.1, "r²SCAN+rVV10": -2.1, "optB88-vdW": -2.5, "BEEF-vdW": -1.9}}, "note": "An added molecule's energy is a small difference between two layers, which magnifies their errors several times."}, "structure_of_one_layer": {"molecules_per_nm²": 3.11, "cell_Å": [[7.864, 5.499, 0.0], [-3.845, 5.499, 0.0], [0.0, 0.0, 48.0]], "atoms_Å": ["O 5.94 8.25 1.00 held", "Sn 7.86 5.50 2.57 held", "Sn -0.61 3.67 2.16 held", "O 0.59 1.94 2.29 held", "O -1.82 5.39 2.29 held", "O 5.94 8.25 3.62 held", "O 7.86 5.50 4.56 held", "Sn 5.94 8.25 5.63 held", "Sn 1.31 0.92 5.90 held", "O -1.37 4.74 5.74 held", "O 0.14 2.59 5.75 held", "O 7.86 5.50 7.17 held", "O 5.94 8.26 7.78", "Sn 7.85 5.50 9.24", "Sn -0.62 3.67 9.11", "O 0.57 1.98 9.21", "O -1.79 5.36 9.23", "O 5.93 8.24 10.44", "O 3.95 10.99 11.30", "Sn 5.94 8.24 12.53", "Sn 1.29 0.94 12.52", "O -1.38 4.75 12.47", "O 0.14 2.60 12.43", "O 7.87 5.58 13.94", "O 0.70 4.58 1.00 held", "Sn 2.62 1.83 2.57 held", "Sn 2.01 5.50 2.16 held", "O 3.22 3.77 2.29 held", "O 0.80 7.23 2.29 held", "O 0.70 4.58 3.62 held", "O 2.62 1.83 4.56 held", "Sn 0.70 4.58 5.63 held", "Sn 3.93 2.75 5.90 held", "O 1.25 6.58 5.74 held", "O 2.76 4.42 5.75 held", "O 2.62 1.83 7.17 held", "O 0.69 4.58 7.77", "Sn 2.62 1.84 9.25", "Sn 2.01 5.50 9.09", "O 3.18 3.82 9.17", "O 0.83 7.19 9.18", "O 0.71 4.59 10.44", "O -1.19 7.39 11.32", "Sn 0.68 4.58 12.51", "Sn 3.96 2.77 12.71", "O 1.24 6.56 12.60", "O 2.73 4.43 12.70", "O 2.54 1.84 13.97", "O 3.32 6.41 1.00 held", "Sn 5.24 3.67 2.57 held", "Sn 4.63 7.33 2.16 held", "O 5.84 5.60 2.29 held", "O 3.42 9.06 2.29 held", "O 3.32 6.41 3.62 held", "O 5.24 3.67 4.56 held", "Sn 3.32 6.42 5.63 held", "Sn 6.55 4.58 5.90 held", "O 3.87 8.41 5.74 held", "O 5.38 6.25 5.75 held", "O 5.24 3.67 7.17 held", "O 3.32 6.42 7.77", "Sn 5.24 3.67 9.26", "Sn 4.62 7.33 9.10", "O 5.80 5.65 9.17", "O 3.45 9.01 9.19", "O 3.32 6.40 10.46", "O 1.38 9.17 11.31", "Sn 3.31 6.42 12.54", "Sn 6.53 4.56 12.68", "O 3.89 8.41 12.56", "O 5.38 6.27 12.62", "O 5.24 3.69 14.00", "O 3.24 6.62 14.60", "P 3.49 5.93 15.95", "O 4.84 5.16 16.00", "O 2.32 4.95 16.30", "C 3.47 7.26 17.18", "C 2.88 6.93 18.56", "C 3.90 6.26 19.46", "F 4.98 7.10 19.65", "F 4.39 5.11 18.87", "C 3.33 5.87 20.86", "F 3.09 7.02 21.56", "F 2.13 5.23 20.66", "C 4.25 4.94 21.71", "F 5.52 5.44 21.70", "F 4.26 3.70 21.14", "C 3.79 4.79 23.21", "F 4.19 5.90 23.91", "F 2.43 4.70 23.26", "C 4.40 3.51 23.90", "F 3.68 2.43 23.49", "F 5.70 3.37 23.49", "C 4.38 3.56 25.46", "F 3.19 4.07 25.88", "F 5.39 4.38 25.88", "C 4.58 2.14 26.11", "F 3.39 1.48 26.07", "F 5.51 1.44 25.41", "C 5.05 2.18 27.60", "F 6.33 2.59 27.70", "F 4.26 3.01 28.33", "F 4.95 0.93 28.12", "H 1.61 4.80 15.58", "H 2.83 8.02 16.70", "H 4.48 7.69 17.25", "H 1.99 6.29 18.47", "H 2.57 7.87 19.06", "O -1.67 2.86 14.60", "P -0.94 4.01 15.35", "O -1.83 5.24 15.53", "O 0.42 4.42 14.62", "C -0.41 3.38 16.96", "C 0.62 2.25 16.84", "C 1.49 2.03 18.08", "F 1.60 3.19 18.82", "F 2.78 1.68 17.70", "C 0.99 0.91 19.04", "F -0.18 1.34 19.61", "F 0.71 -0.22 18.31", "C 1.99 0.50 20.18", "F 2.55 1.63 20.71", "F 2.98 -0.27 19.63", "C 1.34 -0.31 21.36", "F 0.63 0.56 22.14", "F 0.48 -1.24 20.83", "C 2.40 -1.05 22.25", "F 2.82 -2.17 21.59", "F 3.46 -0.22 22.44", "C 1.84 -1.47 23.66", "F 0.60 -2.02 23.49", "F 1.73 -0.36 24.44", "C 2.74 -2.52 24.40", "F 2.59 -3.73 23.81", "F 4.05 -2.14 24.31", "C 2.41 -2.69 25.92", "F 2.79 -1.61 26.63", "F 1.09 -2.90 26.10", "F 3.08 -3.77 26.39", "H -1.17 6.67 14.70", "H -1.30 3.08 17.53", "H 0.02 4.25 17.48", "H 1.34 2.48 16.04", "H 0.14 1.30 16.56", "H 8.46 5.23 14.69", "H 4.99 4.50 15.18"]}, "run_times": ["rev-vdW-DF2 relaxation of a molecule in VASP, with the learned potential PET-MAD-S choosing the steps, 3 runs (37 atoms): 749 to 2,086 s each on 32 vCPUs (AMD EPYC).", "single points of a molecule in VASP, in rev-vdW-DF2, optB88-vdW, BEEF-vdW (37 atoms): 1,159 s on 32 vCPUs (AMD EPYC).", "single points of a molecule in VASP, in r²SCAN+rVV10 (37 atoms): 684 s on 32 vCPUs (AMD EPYC).", "search over packings with the learned potential PET-MAD-S and D3, 20 runs (98 to 194 atoms): 1,122 to 3,185 s each on 32 vCPUs (AMD EPYC, Intel Xeon).", "rev-vdW-DF2 relaxation in VASP, with the learned potential PET-MAD-S choosing the steps, 16 runs (72 to 194 atoms): 593 to 6,303 s each on 32 vCPUs (AMD EPYC, Intel Xeon).", "single points in VASP, in rev-vdW-DF2, optB88-vdW, BEEF-vdW, 5 runs (72 to 194 atoms): 759 to 3,197 s each on 32 vCPUs (AMD EPYC).", "single points in VASP, in r²SCAN+rVV10, 6 runs (48 to 194 atoms): 1,776 to 6,651 s each on 32 vCPUs (AMD EPYC, Intel Xeon).", "single points in VASP, in rev-vdW-DF2, with spin, 3 runs (85 to 194 atoms): 962 to 1,977 s each on 32 vCPUs (AMD EPYC).", "search over packings with the learned potential PET-MAD-S and D3, 10 runs (61 to 85 atoms): 212 to 666 s each on 16 vCPUs (AMD EPYC, Intel Xeon).", "rev-vdW-DF2 relaxation in VASP, with the learned potential PET-MAD-S choosing the steps, 3 runs (48 atoms): 742 to 1,095 s each on 16 vCPUs (AMD EPYC).", "single points in VASP, in rev-vdW-DF2, optB88-vdW, BEEF-vdW (48 atoms): 2,372 s on 16 vCPUs (AMD EPYC)."]}